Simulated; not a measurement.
{"formula": "Rh3S8", "space_group": "P2_1/c", "property": "plasma frequency and Fermi velocity", "method": {"name": "r²SCAN", "program": "The DFT code and BoltzTraP2 26.3.1", "known_error": "In our tests on 28 metals, its plasma frequencies missed the measured ones by 13% in the median and were mostly too high, most of all in the magnets Fe and FeSn, at 1.7 and 2.6 times the measured."}, "notes": ["BoltzTraP2 interpolated the bands from 3288 irreducible k-points. The sums over the Fermi surface are at 300 K, without spin–orbit coupling. The plasma frequency is Drude's, unscreened. All electrons are taken to have one mean free path λ, which isn't calculated. Correlations that make electrons heavier are left out."], "values": {"plasma_frequency_eV": 1.63, "rms_fermi_velocity_1e5_m_per_s": 2.29, "resistivity_times_mean_free_path_1e-16_ohm_m2": 47.5, "lowest_plasma_frequency_eV": 1.33, "highest_plasma_frequency_eV": 1.79, "resistivity_times_mean_free_path_along_best_axis_1e-16_ohm_m2": 42.5, "resistivity_times_mean_free_path_along_worst_axis_1e-16_ohm_m2": 57.0}, "structure": {"cell": {"a": 5.681, "b": 5.684, "c": 12.677, "beta": 115.95}, "sites": [["Rh", "2a", 0, 0, 0], ["Rh", "4e", 0.2439, 0.0121, 0.7491], ["S", "4e", 0.1569, 0.1085, 0.5521], ["S", "4e", 0.1935, 0.1001, 0.303], ["S", "4e", 0.302, 0.6106, 0.6958], ["S", "4e", 0.3397, 0.6, 0.4453]], "relaxed_in": "r²SCAN", "starting_structure": "a guess, made by putting other elements into another crystal's structure, and relaxing or resizing it with learned potentials"}, "ground_state": {"method": "r²SCAN", "program": "dft", "energy_above_hull_meV_per_atom": 0, "magnetic_order": "none"}, "notes_on_the_results": {"notes": ["The plasma frequency is 1.79 eV along b, 1.72 at 9° from the normal to the bc plane and 1.33 at 9° from c, with a root mean square of 1.63. On their own k-mesh, these sums have 0.32 states per eV and atom at the Fermi level.", "The resistivity times λ is 42.5 × 10⁻¹⁶ Ω m² at 10° from the normal to the bc plane, 45.4 along b and 57.0 at 10° from c, with a harmonic mean of 47.5.", "The remaining notes are on the crystal's structure and ground state.", "The ground state's Fermi level lies about 0.3 eV above a gap of about 0.5 eV, with 2 electrons between them for every 22 atoms."]}, "run_times": {"this_property": ["r²SCAN single point with band energies, 11 runs (22 atoms, 120 k-points): from 16 s (bands at 167 k-points) to 1.7 min (bands at 1,096 k-points) on 16 vCPUs, summing to 10 min.", "BoltzTraP2, band interpolation and Boltzmann transport, 4 runs (22 atoms, 6 bands): from 2 s (60 irreducible k-points) to 6 s (1,165 irreducible k-points) on 4 vCPUs (AMD EPYC), summing to 12 s.", "BoltzTraP2, band interpolation and Boltzmann transport (22 atoms, 6 bands, 3,288 irreducible k-points): 26 s on 32 vCPUs (Intel Xeon).", "Together these used 2.9 vCPU-hours."]}}